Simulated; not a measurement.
{"reaction": "SiH2Cl2 + SiH4 → SiH3SiHCl2 + H2", "what": "Silylation in the gas: the SiH3 of SiH4 takes the place of H on Si, and that leaves with its H.", "about": "One reaction of two uncharged molecules in the gas. The first is a precursor for atomic layer or chemical vapour deposition, a fragment of one or the product of its earlier exchanges, and the other a co-reactant, etchant, by-product or radical that it may meet. Such reactions run where doses overlap, and are only analogues of those on a surface. The reaction was listed by rule, so the same pair may react faster in another way, and its molecules may never have been made. Each is taken as a monomer, though some, such as BH3 and many of Al's, dimerise. Formulas show which atoms are joined, and no multiple bonds.", "method": {"program": "PySCF 2.15.1, in Gaussian basis sets with density fitting. Elements beyond Kr have scalar-relativistic core potentials, and lighter ones no relativity.", "search": "The learned potential OrbMol-v2 searched each molecule's shapes, conformers and spins. It sought the path from random guesses with the bonds half made, and by drawing the free molecules together, and followed each saddle down on both sides. Isomers of one complex are taken to interconvert freely.", "structures": "The lowest few forms of each molecule and the lowest path's saddles were relaxed in ωB97X-D3(BJ), in def2-TZVP with def2-SVP on C and H. So were that path's intermediates, and the reactants' complex and the deepest one where the potential binds them by over 34 kJ/mol, in one whole spin. That functional also gave the harmonic vibrations (by finite differences), the dipoles, the Mayer bond orders and the Hirshfeld charges, whose free atoms are spherical, spin-restricted Hartree–Fock ones.", "energies": "Single points on those structures in def2-TZVPD, with no counterpoise correction. ωB97M-V is the main method, and each molecule has the spin that is lowest in it. Open shells are unrestricted, and so is a singlet saddle, pair's complex or molecule with a partly filled d shell, where ωB97X-D3(BJ) finds that lower. Those states were tested for stability only in that functional, from which the others start. The d⁰ molecules of Cr, Ru and Os were tested too, unless a doubt says otherwise, but are taken as open shells only where all four functionals prefer that by 8 kJ/mol or more, since exact exchange favours it. Other singlet molecules are restricted and untested. r²SCAN has no exact exchange, and usually puts barriers too low. Spin–orbit coupling is left out, but for the levels of free O, OH and halogen atoms, which are from separate first-order PBE0 runs in our DFT code.", "CCSD(T)": "On restricted Hartree–Fock orbitals with a frozen core, in def2-TZVPP, plus MP2's change on going to def2-QZVPP. It isn't extrapolated to a complete basis. Transition metals' outer s and p shells, and the d shells of Ga to Br and In to I, are correlated in these valence bases with no counterpoise correction, which overbinds their saddles and complexes (by up to 26 kJ/mol, or 39%, in a few tests in MP2).", "thermal_terms": "Ideal gases at 1 bar, of rigid rotors with unscaled harmonic vibrations, each in one conformer. The entropy of modes under about 100 cm⁻¹ is damped by Grimme's formula. All the methods share these terms.", "rates": "Transition-state theory from the free reactants over each saddle, with Eckart's tunnelling. That is in series with their meeting, as hard spheres 5 Å across, and with the products' parting, by detailed balance with such a meeting (or for a single product, with its falling apart at kT/h). They're forward rates, in the limit of high pressure, with any complex in a steady state. An error of 10 kJ/mol changes one eightfold at 300 °C. The shared entropies' error can be tenfold too, and isn't in the spread."}, "known_errors": ["Against measurements on small molecules, ωB97M-V missed three of our five marks. Its reaction enthalpies are off by 7 kJ/mol on average (8%) in 27 cases with no transition metal, which passed, and by 20 (24%) in 14 with one, which missed. Its 16 rates of abstraction are off threefold on average, which passed. Its 12 other rates are off twentyfold, and their changes between like cases by 106%, which missed. The worst are its only two of transition metals: Ti(NMe2)4 with NH3 is ten million times too slow, for no known reason, and Fe(CO)4 with H2, which changes spin, 20,000 times too fast. Its 20 activation energies are off by 7 kJ/mol (42%), which missed. In that order CCSD(T), which lacks that Ti case, is off by 6%, 16%, elevenfold, eightfold and 21%. Four more cases have no calculated rate. Nearly all the rates are of silanes and germanes, and none is of Mo, W, Ru, Rh or Ir, nor of an exchange between centres, a silylation, an addition to an oxo or a transfer of O.", "In 47 random cases with a rate, most of them small, a separate search from other random starts gave one over ten times higher in 1 (2%), by 300,000 times, and over ten times lower in 2.", "DFT refines only the potential's lowest saddle for a stage, unless that fails. "], "molecules": {"SiH2Cl2": {"spin": "singlet", "reacting_bonds": ["Si–H 1.47 Å, order 0.94"], "charges_e": ["Si +0.35"], "dipole_D": 1.23, "symmetry_number": 2}, "SiH4": {"spin": "singlet", "reacting_bonds": ["H–Si 1.48 Å, order 0.96"], "dipole_D": 0.0, "symmetry_number": 12}, "SiH3SiHCl2": {"spin": "singlet", "reacting_bonds": ["Si–Si 2.32 Å, order 0.93"], "charges_e": ["Si +0.26"], "dipole_D": 1.58, "symmetry_number": 1}, "H2": {"spin": "singlet", "reacting_bonds": ["H–H 0.76 Å, order 1.00"], "dipole_D": 0.0, "symmetry_number": 2}}, "reaction_enthalpy_at_298_K_kJ_mol": {"ωB97M-V": 18.4, "PW6B95-D3(BJ)": 10.7, "PBE0-D3(BJ)": 5.0, "r²SCAN-D4": 7.6, "CCSD(T)": 16.3, "range": "13.4 kJ/mol, 116% of their mean size", "signs": "agree"}, "of_which_zero_point_kJ_mol": -11.7, "reaction_entropy_at_298_K_J_mol_K": -8.5, "ωB97M-V_reaction_free_energy_at_1_bar_kJ_mol": {"100 °C": 21.8, "200 °C": 22.4, "300 °C": 22.6, "400 °C": 22.5}, "paths": [{"whole_spin": "singlet", "tries": 192, "path": "The lowest found. A lower one may exist.", "stages": [{"saddle_between": "the reactants' complex and the products' complex, by descents in DFT", "imaginary_mode_cm-1": "1370i", "enthalpy_over_the_free_reactants_at_298_K_kJ_mol": {"ωB97M-V": 278.3, "PW6B95-D3(BJ)": 262.5, "PBE0-D3(BJ)": 246.1, "r²SCAN-D4": 248.1, "CCSD(T)": 286.5, "range": "40.4 kJ/mol, 15% of their mean size", "signs": "agree"}, "of_which_zero_point_kJ_mol": 1.0, "entropy_at_298_K_J_mol_K": -133.1, "parting": ["Si–H 1.64 Å, order 0.55", "H–Si 1.81 Å, order 0.30"], "forming": ["Si–Si 2.58 Å, order 0.53", "H–H 1.19 Å, order 0.25"], "other_bonds_between_the_two": ["Si–H 1.58 Å, order 0.41"], "charge_on_the_first_reactants_atoms_e": -0.12, "structure_Å": "Cl 0.00 0.00 0.00; Si -1.78 0.31 1.13; H -2.62 -0.71 0.49; H -3.13 0.89 1.88; Cl -0.90 0.25 2.98; Si -1.78 2.47 -0.27; H -0.48 3.07 0.10; H -2.86 3.49 -0.11; H -1.83 1.91 -1.63; H -2.64 1.63 1.08"}]}], "rates": {"°C": [100, 200, 300, 400], "log10_rate_constant_cm3_per_molecule_and_s": {"ωB97M-V": [-51.7, -43.6, -38.2, -34.3], "PW6B95-D3(BJ)": [-49.5, -41.8, -36.7, -33.1], "PBE0-D3(BJ)": [-47.2, -40.0, -35.2, -31.8], "r²SCAN-D4": [-47.4, -40.2, -35.4, -32.0], "CCSD(T)": [-52.8, -44.5, -38.9, -35.0], "range": [5.6, 4.5, 3.7, 3.2]}, "ωB97M-V_log10_chance_per_collision": [-42.3, -34.3, -28.9, -25.1], "ωB97M-V_limited_at_300_°C_by": "a saddle", "ωB97M-V_tunnelling_factor_at_the_highest_saddle": [4.9, 2.4, 1.7, 1.5]}, "run_times": ["search over shapes, conformers and spins, with the learned potential OrbMol-v2, 4 runs (2 to 8 atoms): 12 to 18 s each on 4 vCPUs (AMD EPYC, Intel Xeon).", "ωB97X-D3(BJ) relaxations and vibrations, and single points in four functionals, in PySCF, 3 runs (2 to 5 atoms): 8 to 66 s each on 4 vCPUs (AMD EPYC).", "ωB97X-D3(BJ) relaxations and vibrations, and single points in four functionals, in PySCF (8 atoms): 135 s on 8 vCPUs (AMD EPYC).", "search for a reaction's path, with the learned potential OrbMol-v2, 2 runs (10 atoms): 229 to 399 s each on 16 vCPUs (AMD EPYC).", "ωB97X-D3(BJ) saddle search and vibrations, and single points in four functionals, in PySCF (10 atoms): 600 s on 8 vCPUs (AMD EPYC).", "CCSD(T) in a triple-zeta basis, and MP2 in that and a quadruple-zeta one, in PySCF, 2 runs (8 to 10 atoms): 173 to 309 s each on 8 vCPUs (AMD EPYC).", "CCSD(T) in a triple-zeta basis, and MP2 in that and a quadruple-zeta one, in PySCF, 3 runs (2 to 5 atoms): 4 to 63 s each on 4 vCPUs (AMD EPYC)."]}